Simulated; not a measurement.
{"subject": "Segregation of N to the Σ7 (321)[-111] symmetric tilt boundary of Mo (bcc)", "series": ["Guests at the Σ7 (321)[-111] symmetric tilt boundary of Mo (bcc), in which the guest changes", "N at the grain boundaries of Mo (bcc), in which the boundary changes", "N at the Σ7 (321)[-111] symmetric tilt boundary of bcc metals, in which the host changes"], "method": "Plane-wave PAW r²SCAN, at a cutoff of 510 eV, with no spin–orbit coupling, zero-point energy or entropy. The periodic cell has 150 sites and one guest for every 0.93 nm² of the boundary, 9.3 Å from its images. Its size is fixed, and its second boundary, whose atoms are held, is 12.9 Å away. The learned potential PET-MAD proposed forms at the boundary from 66 starts. r²SCAN relaxed 7 of those forms, mostly the likeliest to be lowest. The perfect crystal, in a cell of 128 sites, was searched likewise. The starts had the guest both on sites and in holes, and an atom that it replaces goes to the perfect crystal. A guest beside a vacancy wasn't tried, and a large one may lie lower there. Relaxations ran to 0.015 eV/Å, looser than the program's default, on 4 k-points with a Gaussian smearing of 0.25 eV. Each energy is a single point on 26 k-points, at a smearing of 0.15 eV, with a search for lower electronic states, extrapolated to no smearing. In those the program solves a few k-points and interpolates to the rest, which isn't its default, and the search's trials take a coarser mesh. The other cells' meshes are about as dense. The other methods are such single points on r²SCAN's lowest structures, scaled to their own volume of Mo: PBEsol (480 eV, lengths × 0.9932) and RPBE (480 eV, lengths × 1.008). Neighbours are an element's atoms up to 1.25 times as far as its nearest. A segregation energy is a form's energy less that of the guest's lowest form in the perfect crystal, so a negative one means that the boundary binds it. Whether the guest would dissolve or precipitate isn't tested.", "known_errors": "In our tests on 14 cases in metals, twice the area moved the lowest segregation energy by 0.04 eV on average (6% of the mean size, and at most 0.20 eV), and the change in the work of separation by 0.05 eV on average (5% of the mean size, and at most 0.39 eV). Harder searches on other potentials found a form over 0.05 eV lower, in the bulk or at the boundary, in none of 40 random cases, and on the faces in 1 of 40.", "lab_check": "This sort missed its lab check, of segregation energies in metals. Differences between guests' enthalpies in one metal were off by 0.43 eV, or 139% of their measured size. The median of three of our higher-energy boundaries stood for a polycrystal. Ours is the lowest site's energy at 0 K, while a measurement is made hot, and averages over many sites.", "clean_boundary": {"method": "r²SCAN", "crystal": "bcc", "sigma": 7, "disorientation_deg": 38.21, "energy_J_m2": 1.988, "excess_volume_A": 0.24, "work_of_separation_J_m2": 4.53, "roomiest_hole_radius_A": 2.08, "roomiest_hole_radius_in_the_bulk_A": 1.76, "repeat_in_coincidence_cells": 1, "found_by": "A search of 2,444 trials on interatomic potentials, ranked by the learned PET-MAD, varied the grains' slide, the boundary's number of atoms and its repeat, at the crystal's composition. r²SCAN relaxed the lowest candidates, and this is the lowest of those that ended soundly, or the simplest that ties with it."}, "in_the_perfect_crystal": [{"form": "interstitial", "r²SCAN": {"nearest_site_of_the_clean_cell_A": 1.58, "guest_to_neighbours_A": {"Mo": [1.93, 1.93, 2.19, 2.19, 2.19, 2.19]}, "guest_Voronoi_volume_A3": 9.2, "largest_move_of_the_host_A": 0.35, "guest_Bader_charge_e": -1.54}}, {"form": "in place of Mo", "r²SCAN": {"site_without_the_guest": {"neighbours": "14 Mo at a mean 2.91 Å", "Voronoi_volume_A3": 15.6}, "guest_off_that_site_A": 1.37, "guest_to_neighbours_A": {"Mo": [2.03, 2.12, 2.12, 2.12, 2.12]}, "guest_Voronoi_volume_A3": 12.8, "largest_move_of_the_host_A": 0.25, "guest_Bader_charge_e": -1.41, "above_the_lowest_eV": 1.05}}], "at_the_boundary": [{"form": "interstitial, 0.6 Å from the plane", "such_places_per_nm2": 5.38, "r²SCAN": {"nearest_site_of_the_clean_cell_A": 1.89, "guest_to_neighbours_A": {"Mo": [2.04, 2.07, 2.08, 2.09, 2.12, 2.17]}, "guest_Voronoi_volume_A3": 9.3, "largest_move_of_the_host_A": 0.16, "guest_Bader_charge_e": -1.56, "segregation_energy_eV": -1.74}}, {"form": "interstitial, 0.5 Å from the plane", "such_places_per_nm2": 5.38, "r²SCAN": {"nearest_site_of_the_clean_cell_A": 1.93, "guest_to_neighbours_A": {"Mo": [2.06, 2.08, 2.12, 2.32, 2.36, 2.4]}, "guest_Voronoi_volume_A3": 11.4, "largest_move_of_the_host_A": 0.17, "guest_Bader_charge_e": -1.44, "segregation_energy_eV": -1.71}}, {"form": "interstitial, 0.9 Å from the plane", "such_places_per_nm2": 5.38, "r²SCAN": {"nearest_site_of_the_clean_cell_A": 1.79, "guest_to_neighbours_A": {"Mo": [2.04, 2.04, 2.13, 2.14, 2.26]}, "guest_Voronoi_volume_A3": 11.1, "largest_move_of_the_host_A": 0.25, "guest_Bader_charge_e": -1.47, "segregation_energy_eV": -1.66}}, {"form": "interstitial, 2.1 Å from the plane", "such_places_per_nm2": 5.38, "r²SCAN": {"nearest_site_of_the_clean_cell_A": 1.41, "guest_to_neighbours_A": {"Mo": [2.03, 2.06, 2.11, 2.2, 2.23, 2.23]}, "guest_Voronoi_volume_A3": 10.0, "largest_move_of_the_host_A": 0.65, "guest_Bader_charge_e": -1.53, "segregation_energy_eV": -1.65}}, {"form": "interstitial, 0.8 Å from the plane", "such_places_per_nm2": 5.38, "r²SCAN": {"nearest_site_of_the_clean_cell_A": 1.93, "guest_to_neighbours_A": {"Mo": [2.02, 2.04, 2.08, 2.09, 2.1]}, "guest_Voronoi_volume_A3": 11.0, "largest_move_of_the_host_A": 0.13, "guest_Bader_charge_e": -1.46, "segregation_energy_eV": -1.6}}, {"form": "interstitial, 0.4 Å from the plane", "such_places_per_nm2": 5.38, "r²SCAN": {"nearest_site_of_the_clean_cell_A": 1.73, "guest_to_neighbours_A": {"Mo": [1.99, 2.0, 2.05, 2.2, 2.26]}, "guest_Voronoi_volume_A3": 11.6, "largest_move_of_the_host_A": 0.28, "guest_Bader_charge_e": -1.45, "segregation_energy_eV": -1.54}}], "lowest_form": {"segregation_energy_eV": {"r²SCAN": -1.74, "PBEsol": -1.71, "RPBE": -1.6}, "agreement": "The methods agree on the sign. In r²SCAN, PBEsol and RPBE the boundary binds the guest. They span 0.14 eV, or 8% of the largest."}, "cohesion": {"method": "The cell is parted at the weakest cut that was found for the clean boundary (others may be as weak) by 13 Å of vacuum, with a dipole correction, and relaxed. The change in the work of separation is the guest's energy on the faces less that in its lowest form at the boundary (Rice and Wang's measure), so a positive one strengthens it and a negative one embrittles it. This is ideal brittle parting, with no plasticity, and it matters only as far as the guest gathers there. r²SCAN relaxed 4 of the potential's forms on the faces.", "lab_check": "This sort passed its lab check, of the sign of a guest's effect on cohesion in metals. Most of those measurements are loose, and the size of the change is unchecked.", "with_the_guest_in_its_lowest_form_on_or_just_under_either_face": {"form": "added, 0.9 Å beyond the outermost plane of a face", "r²SCAN": {"guest_to_neighbours_A": {"Mo": [1.96, 1.96, 2.04]}, "largest_move_of_the_host_A": 0.21, "guest_Bader_charge_e": -1.28, "change_in_work_function_eV": 0.18, "segregation_energy_eV": -2.34}, "change_in_work_of_separation_eV_per_guest": {"r²SCAN": -0.61, "PBEsol": -0.48, "RPBE": -0.73}, "at_this_coverage": {"r²SCAN": {"J_m2": -0.11, "percent_of_the_clean_work": -2.3}}, "agreement": "The methods agree on the sign. In r²SCAN, PBEsol and RPBE it lowers the work of separation of the boundary. They span 0.25 eV, or 34% of the largest."}, "with_the_guest_left_where_that_cut_finds_it": {"form": "added, in the outermost plane of a face", "r²SCAN": {"guest_to_neighbours_A": {"Mo": [2.06, 2.08, 2.08, 2.1]}, "largest_move_of_the_host_A": 0.24, "guest_Bader_charge_e": -1.35, "change_in_work_function_eV": 0.05, "segregation_energy_eV": -2.18}, "change_in_work_of_separation_eV_per_guest": {"r²SCAN": -0.44, "PBEsol": -0.41, "RPBE": -0.53}, "at_this_coverage": {"r²SCAN": {"J_m2": -0.08, "percent_of_the_clean_work": -1.7}}, "agreement": "The methods agree on the sign. In r²SCAN, PBEsol and RPBE it lowers the work of this parting, which isn't the easiest. They span 0.12 eV, or 23% of the largest."}}, "structure": {"about": "The lowest form at the boundary, relaxed in r²SCAN, in Å, from the guest outwards. The boundary is normal to z.", "cell": [[7.276, 6.806, 0.0], [-6.367, 6.806, 0.0], [0.0, 0.0, 25.746]], "atoms": "N 0.00 0.00 0.00; Mo 1.40 0.02 -1.48; Mo 1.36 -0.30 1.53; Mo -1.50 0.03 -1.44; Mo -1.52 -0.26 1.40; Mo 0.32 2.06 0.40; Mo 0.25 -2.16 -0.09; Mo -2.47 2.12 0.28; Mo -2.49 -2.27 -0.10; Mo -0.58 1.65 3.02; Mo -0.62 -2.46 -2.42; Mo -0.57 -2.78 2.27; Mo -0.57 1.96 -3.02; Mo 3.09 2.05 0.33; Mo 3.04 -2.20 -0.08; Mo 0.33 -0.43 -3.95; Mo 0.34 -0.79 3.92; Mo 2.11 -2.46 -2.40; Mo 2.17 1.66 3.04; Mo 2.16 -2.78 2.27; Mo 2.18 1.98 -3.04; Mo 4.01 -0.26 1.43; Mo 4.04 0.02 -1.40; Mo -4.20 0.00 -1.39; Mo -4.23 -0.27 1.41; Mo -0.60 4.58 -0.09; Mo -2.39 -0.79 3.92; Mo -2.41 -0.43 -3.97; Mo -3.31 1.65 3.00; Mo -3.35 -2.42 -2.43; Mo 1.25 4.03 2.27; Mo -1.48 4.04 2.28; Mo -3.30 -2.77 2.28; Mo -3.31 1.96 -3.01; Mo 1.24 -4.72 0.28; Mo -1.45 -4.74 0.29; Mo 2.12 4.54 -0.10; Mo 3.07 -0.43 -3.97; Mo 3.10 -0.80 3.95; Mo 1.20 4.37 -2.43; Mo -1.53 4.36 -2.41; Mo 0.33 -4.85 -3.00; Mo 1.23 -2.89 -4.81; Mo -1.49 -2.89 -4.82; Mo 1.25 1.15 5.57; Mo -1.48 1.15 5.57; Mo 1.26 -3.24 4.75; Mo 1.23 1.50 -5.61; Mo -1.47 -3.24 4.76; Mo 0.35 3.58 4.75; Mo 4.88 1.65 3.02; Mo 0.33 -5.16 3.01; Mo -1.50 1.51 -5.60; Mo 4.89 1.97 -3.01; Mo 0.32 3.93 -4.82; Mo -2.38 3.57 4.75; Mo -5.10 -0.79 3.91; Mo -5.13 -0.42 -3.95; Mo -0.59 -0.92 -6.47; Mo -0.57 -1.30 6.43; Mo -2.41 3.92 -4.81; Mo 0.34 6.54 1.41; Mo 3.08 3.58 4.76; Mo 2.14 -0.92 -6.47; Mo 6.74 0.01 -1.40; Mo 2.16 -1.30 6.43; Mo 3.05 3.92 -4.83; Mo 3.98 1.15 5.58; Mo 5.79 -0.42 -3.96; Mo 3.96 1.51 -5.61; Mo 5.82 -0.79 3.92; Mo -4.21 1.15 5.57; Mo -4.23 1.51 -5.60; Mo -3.32 -0.92 -6.47; Mo -3.29 -1.30 6.43; Mo -0.59 -5.30 -5.60; Mo -0.56 3.08 7.30; Mo -0.57 -5.66 5.57; Mo 0.32 -3.36 -7.32; Mo 0.34 0.67 8.08; Mo -0.59 3.45 -7.33; Mo 4.87 -0.92 -6.47; Mo 4.90 -1.30 6.43; Mo 0.35 -3.73 7.30; Mo 2.17 3.08 7.29; Mo 0.31 1.03 -8.14; Mo 2.14 3.45 -7.33; Mo -2.40 -3.36 -7.33; Mo -2.39 0.67 8.07; Mo -2.38 -3.73 7.29; Mo -2.42 1.03 -8.14; Mo 1.26 5.51 6.43; Mo -3.29 3.08 7.29; Mo 3.05 -3.36 -7.32; Mo 3.07 0.67 8.08; Mo 3.04 1.03 -8.14; Mo 1.23 5.89 -6.47; Mo 1.22 -1.41 -8.98; Mo 1.25 -1.81 8.94; Mo -1.51 -1.41 -8.97; Mo -1.48 -1.81 8.93; Mo -5.12 0.67 8.07; Mo -5.14 1.03 -8.14; Mo 3.95 -1.41 -8.98; Mo 3.97 -1.81 8.94; Mo 5.80 0.67 8.07; Mo -4.24 -1.41 -8.98; Mo 5.77 1.03 -8.14; Mo -4.21 -1.81 8.93; Mo 0.34 5.00 8.94; Mo 1.24 2.62 9.91; Mo -1.49 2.62 9.90; Mo 1.24 2.96 -9.88; Mo -1.49 2.96 -9.88; Mo -0.54 0.21 10.46; Mo 0.31 5.39 -8.98; Mo -0.58 -3.84 -9.88; Mo -0.59 0.58 -10.61; Mo 2.19 0.21 10.46; Mo -0.58 -4.18 9.91; Mo 2.15 -3.84 -9.88; Mo 2.14 0.58 -10.61; Mo -3.26 0.21 10.46; Mo 2.15 -4.18 9.91; Mo 3.97 2.62 9.91; Mo 3.97 2.96 -9.88; Mo -3.32 0.58 -10.61; Mo 4.92 0.21 10.46; Mo 0.32 -1.92 -11.47; Mo 4.87 0.58 -10.61; Mo 0.30 -2.21 11.49; Mo -2.41 -1.92 -11.47; Mo -2.43 -2.21 11.49; Mo 3.05 -1.92 -11.47; Mo -5.99 0.21 10.46; Mo 3.03 -2.21 11.49; Mo -6.05 0.58 -10.61; Mo -0.61 4.59 11.49; Mo -0.59 4.89 -11.47; Mo 2.12 4.59 11.49; Mo 2.14 4.89 -11.47; Mo 0.29 2.57 -12.56; Mo 1.26 0.05 12.78; Mo -1.47 0.05 12.78; Mo -2.44 2.57 -12.56; Mo 3.02 2.57 -12.56; Mo 1.20 -4.24 -12.56; Mo -1.53 -4.24 -12.56; Mo 3.99 0.05 12.78; Mo -4.19 0.05 12.78; Mo 6.72 0.05 12.78"}, "run_times": ["relaxations with the learned potential PET-MAD, which propose the guest's sites, 3 runs (128 to 150 atoms): 62 to 233 s each on 16 vCPUs (AMD EPYC).", "r²SCAN relaxation, 3 runs (128 to 129 atoms): 151 to 304 s each on 8 vCPUs (AMD EPYC).", "r²SCAN single point, with a search for lower electronic states, in the DFT code, 13 runs (128 to 151 atoms): 35 to 79 s each on one H200.", "PBEsol stresses of the perfect crystal, for its lattice, in the DFT code (1 atoms): 5 s on 16 vCPUs (AMD EPYC).", "PBEsol single point, with a search for lower electronic states, in the DFT code, 2 runs (128 to 129 atoms): 269 to 284 s each on 16 vCPUs (AMD EPYC).", "RPBE stresses of the perfect crystal, for its lattice, in the DFT code (1 atoms): 4 s on 16 vCPUs (AMD EPYC).", "RPBE single point, with a search for lower electronic states, in the DFT code, 2 runs (128 to 129 atoms): 164 to 181 s each on 16 vCPUs (AMD EPYC).", "r²SCAN relaxation, 13 runs (150 to 151 atoms): 352 to 1,158 s each on 16 vCPUs (AMD EPYC, Intel Xeon).", "PBEsol single point, with a search for lower electronic states, in the DFT code, 5 runs (150 to 151 atoms): 24 to 48 s each on one H200.", "RPBE single point, with a search for lower electronic states, in the DFT code, 5 runs (150 to 151 atoms): 25 to 42 s each on one H200.", "r²SCAN relaxation, 3 runs (150 to 151 atoms): 17 to 22 s each on one H200.", "r²SCAN single point, with a search for lower electronic states, in the DFT code, in which at least one calculation stopped for want of memory (150 atoms): 3,074 s on 16 vCPUs (AMD EPYC)."]}